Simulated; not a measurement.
{"formula": "Mn2Pd9As", "space_group": "P4/mmm", "property": "magnetocrystalline anisotropy and orbital moments", "method": {"name": "r²SCAN with spin–orbit coupling, in the projected form, by second variation, summed by tetrahedra", "program": "dft", "known_error": "On 20 ferromagnetic metals in our tests, given their measured structures and orders, it had the measured easy direction for 16 and the anisotropy constant within a factor of two for 10, but another order can reverse its sign. r²SCAN has no unique form for spins that can tilt. On 60 random magnets with small cells, in the DFT code but with smearing, older PAW data and coarser k-meshes, the spin–orbit part in its multicollinear form, which we trust less, differed from the projected form's by a median of 21%, and had the other sign for 6. In the projected form, second variation came within 10% of self-consistent runs for 56 of the 58 of those that had both."}, "notes": ["The anisotropy is for 0 K, and includes the dipolar energy. We haven't tested the orbital moments against measurements.", "An element's sites are numbered as they come in the structure.", "The remaining notes are on the crystal's structure and ground state.", "r²SCAN can give a metal moments that are too large, or that the real one lacks, and can choose the wrong order."], "caution": "The crystal's structure or ground state is in some doubt; see the notes after the results.", "values": {"anisotropy_constant_MJ_per_m3": -0.22, "anisotropy_energy_meV_per_magnetic_atom": -0.12, "easy_plane_at_right_angles_to": "c", "direction_is_clear_of_the_k_point_error": true, "field_that_turns_it_out_of_the_plane_T": 0.87, "spin_magnetisation_T": 0.65, "orbital_moments_μB": {"spins along c": {"Mn": 0.013, "Pd1": 0.003, "Pd2": 0.017, "Pd3": 0.017, "Pd4": 0.014}, "spins along a": {"Mn": 0.013, "Pd1": 0.006, "Pd2": 0.015, "Pd3": 0.02, "Pd4": 0.009}}}, "structure": {"cell": {"a": 3.906, "c": 11.729}, "sites": [["Mn", "2g", 0, 0, 0.3359], ["Pd", "1c", 0.5, 0.5, 0], ["Pd", "2e", 0, 0.5, 0.5], ["Pd", "2h", 0.5, 0.5, 0.3329], ["Pd", "4i", 0, 0.5, 0.1666], ["As", "1a", 0, 0, 0]], "relaxed_in": "r²SCAN", "starting_structure": "a guess, made by putting other elements into a known structure and scaling its cell"}, "ground_state": {"method": "r²SCAN", "program": "dft", "energy_above_hull_meV_per_atom": 77, "magnetic_order": "ferromagnetic", "kind_of_order_is_decided_in_this_method": false}, "notes_on_the_results": {"notes": ["Spin–orbit coupling is added to the collinear state by second variation. In r²SCAN the spin moments within atomic spheres are Mn 4.18, Pd1 0.07, Pd2 0.23, Pd3 0.23, Pd4 0.13 μB.", "The spins lie in the plane at right angles to c. Along c they cost 0.125 meV per magnetic atom more, so K = −0.223 MJ/m³, to within about 0.053 from the k-points and how they are summed.", "In meV per magnetic atom, the energy along a less that along c is made of −0.046 from spin–orbit coupling in second variation with smearing, −0.036 from removing the smearing and −0.043 from the dipolar fields between the atoms (without a sample's shape). Half the change in each element's spin–orbit energy is Mn +0.002, Pd −0.037, As +0.004. That splits what two elements cause together equally between them, and would add up to the first part if second order were exact. The shares leave out what removing the smearing adds, so they are at best a rough guide to which element causes the anisotropy.", "Orbital moments are means over a site's atoms, projected on orthogonalised (Löwdin) atomic orbitals, in second variation, and positive where parallel to the atom's spin.", "As a magnet it has no easy axis, and so no magnetic hardness.", "The dipolar part is summed over the spin density of the run without spin–orbit coupling. It leaves out each atom's field on itself, taking an atom to be all the points that lie nearest to it.", "In its projected form, r²SCAN sees the spin density only along the direction that is being tested, so a tilt of the spins away from that direction has no exchange field.", "The finest k-mesh has 1,600 points. The directions' energies are summed on it by tetrahedra, which have no smearing but converge more slowly with the k-mesh. The density, the spin and orbital moments and the elements' shares have a Gaussian smearing of 0.1 eV. The PAW data and the cutoff, of 528 eV, are the defaults of the DFT code.", "The remaining notes are on the crystal's structure and ground state.", "The magnetic order is undecided, since the lowest states are too close to rank with confidence."]}, "run_times": {"this_property": ["r²SCAN single point (12 atoms, 200 k-points, spin-polarised): 28 s on 4 vCPUs (Intel Xeon).", "NumPy and SciPy, dipolar sum over the spin density: 6 s on 4 vCPUs (Intel Xeon).", "r²SCAN single point with force-theorem magnetic anisotropy, continued from the converged state (12 atoms, 200 k-points, 1,600-point k-mesh for the non-self-consistent bands, spin-polarised): 3.9 min on 4 vCPUs (Intel Xeon).", "Together these used 18 vCPU-minutes."]}}